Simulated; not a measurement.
{"series": "Core-level shifts of the host's atoms around a guest on a site of Hf next to Ta on a site of Hf in Hf₀.₅Zr₀.₅O₂ in hafnia's polar orthorhombic form, with Hf and Zr in alternate (001) planes", "what_changes": "the guest and the charge, and with them at times the shape or the kind of site", "about": "These values are gathered from the members' own records, and the series may have further members that aren't given here. A pair of members is compared in the methods that have both. The methods disagree on it if two put it in opposite orders, each by more than any stated margin, and it's otherwise too close to tell if one is within that margin. Signs are counted likewise. A percentage is null where the mean size is within the margin. Agreement between methods doesn't show that they're right.", "quantities": [{"quantity": "the O 1s shift of any O that is bonded to H, or else of the defect's own O, or else of the one whose bonds it changes most, or if our count of bonds finds none, of the one within 5.5 Å that has the largest initial-state shift, against its own site in the perfect crystal (or, if it's on none, the mean of the sites), in eV", "methods_and_checks": ["Each is a ΔSCF shift in VASP, with a whole core hole, on r²SCAN's structure in a cell of 144 sites, and is positive for a higher binding energy. A small v is a vacancy. This method missed its lab check: r²SCAN's shifts of hosts' atoms were a mean 56% off those measured for the same bonds at surfaces, at interfaces and in films, mostly too large at charged defects and too small at neutral ones, and its shifts of guests were 89% off. That of Si–H in silicon had the wrong sign, and no metal's line was checked."], "members": [{"member": "Al_Hf–Ta_Hf(0)", "note": "The O is on or near a site of its own, 2.0 Å from the nearest part of the defect, and has 1 Al at 2.04 Å, 2 Zr at 2.16 to 2.40 Å and 1 Ta at 2.23 Å. Another O's initial-state shift in r²SCAN is the other way, +0.52 eV against this one's -0.10.", "r²SCAN": -0.23, "HSE06": -0.25, "PBEsol": -0.22}, {"member": "Ga_Hf–Ta_Hf(-2)", "note": "The O is on or near a site of its own, 1.9 Å from the nearest part of the defect, and has 1 Ta at 1.90 Å, 2 Zr at 2.13 to 2.23 Å and 1 O at 2.43 Å.", "r²SCAN": -0.78, "HSE06": -0.82, "PBEsol": -0.72}, {"member": "Ga_Hf–Ta_Hf(0)", "note": "The O is on or near a site of its own, 2.1 Å from the nearest part of the defect, and has 1 Ga at 2.06 Å, 2 Zr at 2.17 to 2.36 Å and 1 Ta at 2.21 Å.", "r²SCAN": -0.16, "HSE06": -0.17, "PBEsol": -0.14}, {"member": "La_Hf–Ta_Hf(-2)", "note": "The O is on or near a site of its own, 2.1 Å from the nearest part of the defect, and has 1 Ta at 2.06 Å, 2 Zr at 2.09 to 2.33 Å, 1 La at 2.29 Å and 2 O at 2.36 to 2.40 Å. Another O's initial-state shift in r²SCAN is the other way, +0.51 eV against this one's -0.04. In the search for starts, another spin was too close to this closed shell to tell which is lower.", "r²SCAN": -0.21, "HSE06": -0.22, "PBEsol": -0.11}, {"member": "La_Hf–Ta_Hf(0)", "note": "The O is on or near a site of its own, 1.9 Å from the nearest part of the defect, and has 1 Ta at 1.88 Å, 1 Zr at 2.22 Å and 1 La at 2.43 Å. Another O shifts the other way, by -0.27 eV in r²SCAN.", "r²SCAN": 0.33, "HSE06": 0.34, "PBEsol": 0.31}, {"member": "Mg_Hf–Ta_Hf(-1)", "note": "The O is on or near a site of its own, 1.9 Å from the nearest part of the defect, and has 1 Ta at 1.87 Å, 1 Zr at 2.22 Å and 1 Mg at 2.28 Å. Another O's initial-state shift in r²SCAN is the other way, -0.58 eV against this one's +0.26.", "r²SCAN": 0.11, "HSE06": 0.09, "PBEsol": 0.09}, {"member": "Sc_Hf–Ta_Hf(0)", "note": "The O is on or near a site of its own, 2.0 Å from the nearest part of the defect, and has 1 Ta at 2.00 Å, 2 Zr at 2.12 to 2.25 Å and 1 Sc at 2.42 Å. Another O's initial-state shift in r²SCAN is the other way, -0.23 eV against this one's +0.23.", "r²SCAN": 0.13, "HSE06": 0.14, "PBEsol": 0.11}, {"member": "Si_Hf–Ta_Hf(+1)", "note": "The O is on or near a site of its own, 1.7 Å from the nearest part of the defect, and has 1 Si at 1.70 Å, 2 Zr at 2.20 to 2.39 Å and 1 Hf at 2.79 Å. Another O's initial-state shift in r²SCAN is the other way, -0.27 eV against this one's +0.32.", "r²SCAN": 0.5, "HSE06": 0.48, "PBEsol": 0.44}, {"member": "Si_Hf–Ta_Hf(-1)", "note": "The O is on or near a site of its own, 1.9 Å from the nearest part of the defect, and has 1 Ta at 1.93 Å, 2 Zr at 2.12 to 2.22 Å and 1 O at 2.44 Å.", "r²SCAN": -0.65, "HSE06": -0.67, "PBEsol": -0.61}, {"member": "Sr_Hf–Ta_Hf(-1)", "note": "The O is on or near a site of its own, 1.9 Å from the nearest part of the defect, and has 1 Ta at 1.86 Å, 1 Zr at 2.19 Å and 1 Sr at 2.44 Å. Another O's initial-state shift in r²SCAN is the other way, -0.71 eV against this one's +0.25.", "r²SCAN": 0.12, "HSE06": 0.11, "PBEsol": 0.1}], "agreement": {"margin": 0.1, "all methods": {"on_each_member's_sign": {"agree": 8, "disagree": 0, "too_close_to_tell": 2}, "on_each_pair's_order": {"agree": 39, "disagree": 0, "too_close_to_tell": 6}}, "HSE06 against r²SCAN": {"on_each_member's_sign": {"agree": 9, "disagree": 0, "too_close_to_tell": 1}, "on_each_pair's_order": {"agree": 39, "disagree": 0, "too_close_to_tell": 6}, "mean_difference": -0.013, "mean_absolute_difference_as_percent_of_the_mean_size": 5.3, "mean_absolute_difference_in_changes_between_members_as_percent_of_their_mean_size": 3.5}, "PBEsol against r²SCAN": {"on_each_member's_sign": {"agree": 8, "disagree": 0, "too_close_to_tell": 2}, "on_each_pair's_order": {"agree": 39, "disagree": 0, "too_close_to_tell": 6}, "mean_difference": 0.009, "mean_absolute_difference_as_percent_of_the_mean_size": 11.5, "mean_absolute_difference_in_changes_between_members_as_percent_of_their_mean_size": 11.4}}}]}